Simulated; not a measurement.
{"formula": "K2InAsCl6", "space_group": "R3", "property": "band gap", "method": {"name": "HSE06, without phonons or spin–orbit coupling, but for the values that name the coupling", "program": "dft", "known_error": "In our tests on 150 semiconductors to which it gave 1 to 4 eV, HSE06 missed the measured gap by 0.3 eV on average, and was up to about 1 eV too narrow in ionic ones."}, "notes": ["The change that spin–orbit coupling makes to the gap is from HSE06 made self-consistent with it.", "In our tests on 16 gaps under 4 eV, HSE06 with the coupling was 0.2 eV narrower than measured on average, and it can be 1 eV narrower in an ionic crystal."], "caution": "The crystal's structure or ground state is in some doubt; see the notes after the results.", "structure": {"cell": {"a": 7.486, "c": 18.434}, "sites": [["K", "3a", 0, 0, 0], ["K", "3a", 0, 0, 0.494], ["In", "3a", 0, 0, 0.2193], ["As", "3a", 0, 0, 0.7143], ["Cl", "9b", 0.0341, 0.4291, 0.4548], ["Cl", "9b", 0.0899, 0.7222, 0.298]], "relaxed_in": "r²SCAN+rVV10", "starting_structure": "a guess, made by putting other elements into a known structure and scaling its cell"}, "values": {"band_gap_eV": 1.63, "gap_type": "direct", "valence_top_at": "Γ", "conduction_bottom_at": "Γ", "least_direct_gap_eV": 1.63, "band_gap_with_spin_orbit_eV": 1.46, "least_direct_gap_with_spin_orbit_eV": 1.46}, "ground_state": {"method": "r²SCAN+rVV10", "program": "dft", "energy_above_hull_meV_per_atom": 219, "band_gap_eV": 1.22, "magnetic_order": "none"}, "notes_on_the_results": {"notes": ["The remaining notes are on the crystal's structure and ground state.", "The crystal's relaxation moved far from the starting structure."]}, "run_times": {"this_property": ["HSE06 single point (10 atoms, 4×4×4 k-mesh): 20 s on 16 vCPUs (Intel Xeon).", "r²SCAN+SOC single point with band energies (10 atoms, 3×3×3 k-mesh, with a search for the band edges over many further k-points): 7 s on 16 vCPUs (Intel Xeon).", "HSE06 single point with band energies (10 atoms, 3×3×3 k-mesh, bands at 1 k-point): 8 s on 16 vCPUs (AMD EPYC).", "HSE06+SOC single point (10 atoms, 3×3×3 k-mesh): 78 s on 16 vCPUs (Intel Xeon).", "r²SCAN single point, 2 runs (10 atoms): 10 s (3×3×3 k-mesh) and 21 s (5×5×5 k-mesh) on 4 vCPUs (Intel Xeon).", "r²SCAN single point with band energies, 2 runs (10 atoms, 3×3×3 k-mesh): 12 s (bands at 3 k-points) and 22 s (bands at 40 k-points) on 4 vCPUs (Intel Xeon).", "Together these used 34 vCPU-minutes."]}}